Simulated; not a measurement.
{"material": "Pnma ZrPtGe(001) on I4/mmm KAgO(110)", "family": "metals on semiconductors and insulators", "design": {"substrate": "KAgO", "film": "ZrPtGe", "fit": 1}, "method": "One abrupt interface between two stoichiometric slabs in vacuum, at 0 K, with the film strained to the substrate. Indices are on the axes of each space group's standard setting. Each crystal was relaxed beforehand in r²SCAN+rVV10 in VASP. The learned potential PET-MAD ranked its faces and endings, and with D3 chose the arrangement, and but for magnetic metals and some other magnets set the film's thinning and inner displacements and each slab's far face, which DFT holds as they are. r²SCAN+rVV10 in our DFT code (PAW, 480 eV, dipole correction) relaxed up to 6 Å on each side of the interface, and the same atoms of each slab alone, for up to three pairs of endings. The values are those of the pair with the highest work of separation less the cost of its two cuts, which is the potential's less what the bare slabs gain in DFT. Band edges are those of the unstrained bulk crystals in HSE06, plus any spin–orbit shift from r²SCAN in VASP, lined up by the atoms' potentials in each slab's middle, and followed to the interface along any field there.", "check_against_measurements": {"summary": "The barriers were compared with published measurements on 249 pairs, whatever face was measured and with a pair's two barriers related by its measured gap, and were 0.45 eV off for electrons and 0.53 for holes (root mean square), with the largest misses on wide gaps. Their differences between two substrates under one metal beat predicting none, though for electrons only narrowly without the gaps of over 5 eV, but those between two metals on one substrate didn't: they were 0.44 eV off against 0.38, though 70% of those measured at 0.2 eV or more had the right sign. The works were compared with those of 62 pairs, mostly from liquid drops on ceramics or glass and then raised by 28% (the median by which the solid metals' calculated surface energies exceed their liquids' measured surface tensions), and were 0.76 J/m² too high on average, most of all on nitrides, SiC and diamond, and their differences were worse than predicting none (1.04 against 0.54 J/m²). The dipole is unchecked. Where two metals' barriers were calculated to differ by 0.65 eV or more, the measured difference was typically a third of that, so a ranking of metals is the calculation's, and may not hold in real contacts. The 25 electron barriers that were calculated at 0.6 eV or less, with 1.5 eV or more for holes, were 0.5 eV too low on average. About a fifth of the library was added after this comparison: most of its magnets, ordered alloys and semimetals, every crystal of over 24 atoms, and those with Pr, Nd or a noble gas. Eleven electron barriers with those metals, seven of them Cr's, were then 0.77 eV off, or 0.43 without Cr on BN, which was 2.2 eV too low. Three more were stopped unfinished.", "properties": {"electron barrier": {"bar": "missed, with an error in a change of substrate of 0.63 eV, against a bar of 0.40 and 1.31 for predicting no change", "least_change_taken_as_resolved": "0.65 eV"}, "hole barrier": {"bar": "missed, with an error in a change of substrate of 0.80 eV, against a bar of 0.40 and 1.71 for predicting no change", "least_change_taken_as_resolved": "0.8 eV"}}, "failed": {"a barrier's change between two metals on one substrate": "an error of 0.44 eV, against a bar of 0.40 and 0.38 for predicting no change", "work of separation": "an error in a change of 1.04 J/m², against a bar of 0.45 and 0.54 for predicting no change"}}, "known_limit": "Against measurements of liquid metals on crystals with a gap, this method's works of separation did worse than predicting no change. They are those of ideal, clean faces, and can be many times the measured ones, above all on diamond, SiC and nitrides. Our DFT code often warns that a k-mesh, which is shifted off Γ, lacks the crystal's symmetry. For 107 bulk crystals with that warning, the HSE06 gaps were within 0.1 eV of VASP's. Its effect on the slabs is untested.", "warnings": ["Nothing tests how far the two crystals would react in time, or whether this interface could be grown. Other faces, endings or oxygen contents can give very different values."], "caution": "Some of these results are doubtful; see the notes after them.", "substrate": {"formula": "KAgO", "space_group": "I4/mmm", "lattice_lengths_A": [9.773, 9.773, 5.406], "face": "(110)", "cells_in_the_ending": 1, "outer_planes_before_relaxing": "K₂AgO₂, Ag₂ at 2.2 Å", "on_the_relaxed_bare_face": "each element's outermost atom lies at a depth of 0.0 Å for K, 0.2 Å for Ag and 0.2 Å for O", "hse06_gap_eV": 2.96, "r2scan_rvv10_gap_without_spin_orbit_coupling_eV": 1.88, "spin_orbit_coupling_included": true, "bare_ionisation_energy_eV": 4.21, "bare_electron_affinity_eV": 1.26}, "film": {"formula": "ZrPtGe", "space_group": "Pnma", "lattice_lengths_A": [6.677, 3.977, 7.685], "face": "(001)", "cells_in_the_ending": 1, "outer_planes_before_relaxing": "Ge, Zr at 0.5 Å, Zr at 1.5 Å, Ge at 2.0 Å", "on_the_relaxed_bare_face": "each element's outermost atom lies at a depth of 0.0 Å for Ge, 0.6 Å for Zr and 2.4 Å for Pt", "note": "The lattice lengths are the unstrained crystal's, and the bare levels the strained film's.", "bare_work_function_eV": 4.07}, "fit": "4 cells of ZrPtGe(001) on 3 of KAgO(110), with [120] along [1-13], in 112.1 Å² and 180 atoms; the film is strained by +3.5% and +1.9% in the plane and −1.9% along its normal", "values": {"electron_barrier_eV": 0.46, "hole_barrier_eV": 2.5, "work_of_separation_J_per_m2": 1.13, "shortest_distance_across_A": 1.91, "interface_dipole_eV": 2.35}, "standard_errors": {}, "definitions": {"electron_barrier_eV": "The substrate's conduction edge less the Fermi level.", "hole_barrier_eV": "The Fermi level less the substrate's valence edge.", "work_of_separation_J_per_m2": "The energy to part the interface into two relaxed slabs, with the film still strained.", "shortest_distance_across_A": "The shortest distance between an atom of the substrate and one of the film.", "interface_dipole_eV": "How far joining raises the film's levels against the substrate's, from where a common vacuum level puts them."}, "search": ["the learned potential PET-MAD, with D3's dispersion, relaxed 30 placings of 3 pairs of endings, and has a work of separation of 1.36 J/m² for this one", "KAgO ends, before relaxing and in one cell of its face, in K₂AgO₂, Ag₂ at 2.2 Å", "ZrPtGe ends, before relaxing and in one cell of its face, in Ge, Zr at 0.5 Å, Zr at 1.5 Å, Ge at 2.0 Å"], "other_endings": ["in the same DFT with ZrPtGe ending in Pt, Ge at 0.4 Å, Zr at 0.9 Å, Zr at 1.9 Å, which ranks 0.16 J/m² behind: electron barrier 0.97 eV, hole barrier 1.99 eV, dipole +2.28 eV and work of separation 0.98 J/m², with a bare work function of 4.51 eV for ZrPtGe and Zr–O nearest across (its joined cell's furthest atom, of O, moved 1.50 Å; less sure, for a rearranged joined cell and the start of a reaction or of mixing)", "in the same DFT with ZrPtGe ending in Pt, Pt at 1.0 Å, Ge at 1.4 Å, Zr at 1.9 Å, which ranks 0.38 J/m² behind: electron barrier 1.09 eV, hole barrier 1.86 eV, dipole +2.35 eV and work of separation 0.75 J/m², with a bare work function of 4.70 eV for ZrPtGe and Pt–O nearest across (its joined cell's furthest atom, of Pt, moved 1.38 Å; less sure, for a rearranged joined cell)"], "bonding": "shortest distance across 1.91 Å (Zr–O, the film's atom first); contacts within 1.17 times their covalent radii and 0.7 Å of both atoms' shortest: Zr–O 2.7 per nm² at 1.91–1.96 Å, Ge–Ag 4.5 per nm² at 2.58–2.64 Å, Zr–Ag 1.8 per nm² at 2.93–3.01 Å, Ge–K 3.6 per nm² at 3.10–3.55 Å, Zr–K 1.8 per nm² at 3.74–3.78 Å", "structure": {"cell_A": [[8.109, 6.91, 0.0], [-8.109, 6.91, 0.0], [0.0, 0.0, 44.8]], "symbols": "K K Ag O O Ag Ag O O Ag K K K K Ag O O Ag Ag O O Ag K K K K Ag O O Ag Ag O O Ag K K K K Ag O O Ag Ag O O Ag K K K K Ag O O Ag Ag O O Ag K K K K Ag O O Ag Ag O O Ag K K K K Ag O O Ag Ag O O Ag K K K K Ag O O Ag Ag O O Ag K K K K Ag O O Ag Ag O O Ag K K Pt Pt Ge Zr Zr Ge Pt Pt Ge Zr Zr Ge Pt Pt Ge Zr Zr Ge Pt Pt Ge Zr Zr Ge Pt Pt Ge Zr Zr Ge Pt Pt Ge Zr Zr Ge Pt Pt Ge Zr Zr Ge Pt Pt Ge Zr Zr Ge Pt Pt Ge Zr Zr Ge Pt Pt Ge Zr Zr Ge Pt Pt Ge Zr Zr Ge Pt Pt Ge Zr Zr Ge", "substrate_atoms": 108, "positions_from_the_learned_potential_A": [[2.71, 9.19, 6.92], [0.0, 11.54, 6.92], [0.0, 6.91, 7.19], [0.0, 8.96, 7.2], [-5.4, 4.86, 7.2], [-5.4, 4.83, 9.25], [0.0, 9.0, 9.25], [-5.41, 4.86, 11.3], [-0.0, 8.96, 11.3], [-0.0, 6.91, 11.32], [0.0, 11.61, 11.46], [2.7, 9.12, 11.46], [-0.0, 9.12, 13.95], [-5.41, 4.7, 13.95], [-2.7, 6.91, 14.09], [2.7, 8.96, 14.11], [-0.0, 11.77, 14.11], [0.0, 11.75, 16.16], [2.7, 8.98, 16.16], [-0.0, 11.77, 18.21], [2.7, 8.96, 18.21], [-2.7, 6.91, 18.23], [-5.41, 4.7, 18.37], [-0.0, 9.12, 18.37], [2.7, 9.15, 20.94], [-0.0, 11.55, 20.98], [-5.53, 6.92, 20.66], [0.12, 8.95, 21.88], [-5.46, 4.87, 20.97], [-4.93, 5.44, 22.88], [0.79, 8.74, 23.83], [-4.02, 6.06, 24.58], [0.97, 9.12, 25.92], [-5.36, 7.37, 25.38], [-0.23, 11.36, 25.28], [2.99, 10.73, 25.71], [-2.7, 9.19, 6.92], [2.71, 4.63, 6.92], [-5.4, 6.91, 7.19], [-5.4, 8.96, 7.2], [5.41, 4.86, 7.2], [5.41, 4.83, 9.25], [-5.4, 9.0, 9.25], [5.41, 4.86, 11.3], [-5.41, 8.96, 11.3], [-5.41, 6.91, 11.32], [2.7, 4.7, 11.46], [-2.7, 9.12, 11.46], [-5.41, 9.12, 13.95], [5.41, 4.7, 13.95], [0.0, 13.82, 14.09], [-2.7, 8.96, 14.11], [2.7, 4.86, 14.11], [2.7, 4.84, 16.16], [-2.7, 8.98, 16.16], [2.7, 4.86, 18.21], [-2.7, 8.96, 18.21], [0.0, 13.82, 18.23], [5.41, 4.7, 18.37], [-5.41, 9.12, 18.37], [-2.72, 9.09, 20.82], [2.71, 4.7, 20.82], [5.36, 6.88, 21.43], [-5.48, 8.97, 20.91], [5.4, 4.85, 21.1], [-2.79, 11.39, 23.11], [-5.48, 8.43, 22.94], [-2.69, 10.79, 25.04], [1.43, 1.85, 26.15], [5.09, 5.72, 26.13], [2.81, 3.77, 25.32], [-2.26, 8.17, 24.47], [0.0, 2.28, 6.92], [-2.7, 4.63, 6.92], [5.41, 6.91, 7.19], [5.41, 8.96, 7.2], [0.0, 4.86, 7.2], [0.0, 4.83, 9.25], [5.41, 9.0, 9.25], [-0.0, 4.86, 11.3], [5.41, 8.96, 11.3], [5.41, 6.91, 11.32], [-2.7, 4.7, 11.46], [-0.0, 2.21, 11.46], [5.41, 9.12, 13.95], [0.0, 4.7, 13.95], [2.7, 6.91, 14.09], [-0.0, 2.05, 14.11], [-2.7, 4.86, 14.11], [-2.7, 4.84, 16.16], [-0.0, 2.07, 16.16], [-2.7, 4.86, 18.21], [-0.0, 2.05, 18.21], [2.7, 6.91, 18.23], [-0.0, 4.7, 18.37], [5.41, 9.12, 18.37], [-0.07, 2.24, 20.8], [-2.66, 4.63, 20.87], [0.03, 6.99, 21.34], [5.28, 8.9, 21.73], [-0.01, 4.97, 20.92], [0.21, 4.73, 22.93], [4.8, 8.77, 23.74], [0.31, 4.34, 24.87], [5.0, 9.05, 25.87], [0.81, 6.0, 26.08], [-2.12, 4.58, 25.41], [-0.46, 1.81, 24.62], [0.97, 9.22, 37.88], [-5.11, 7.39, 37.12], [3.0, 10.37, 37.28], [0.97, 12.16, 36.55], [0.97, 8.51, 35.42], [-5.11, 6.53, 34.86], [3.0, 10.79, 34.7], [0.97, 12.81, 33.59], [0.97, 10.21, 33.19], [-5.11, 8.3, 32.72], [-5.11, 4.73, 31.66], [-7.17, 6.73, 31.25], [0.97, 9.43, 30.75], [-5.1, 7.39, 30.03], [3.01, 10.01, 29.22], [0.96, 12.04, 29.02], [0.94, 8.5, 27.73], [-5.02, 6.33, 27.73], [5.02, 9.22, 37.88], [-1.05, 7.39, 37.12], [-1.06, 3.46, 37.28], [-3.08, 5.25, 36.55], [5.02, 8.51, 35.42], [-1.06, 6.53, 34.86], [-1.05, 3.88, 34.7], [-3.08, 5.9, 33.59], [-3.08, 3.3, 33.19], [-1.04, 8.3, 32.7], [-1.04, 4.73, 31.66], [-3.05, 6.71, 31.27], [5.03, 9.42, 30.75], [-1.04, 7.43, 29.96], [-1.05, 3.08, 29.21], [-3.0, 5.12, 29.06], [5.03, 8.42, 27.69], [-1.18, 6.63, 27.56], [-3.08, 9.22, 37.88], [7.05, 7.39, 37.12], [-1.06, 10.37, 37.28], [5.02, 5.25, 36.55], [-3.09, 8.51, 35.42], [7.05, 6.53, 34.86], [-1.05, 10.79, 34.7], [5.03, 5.9, 33.59], [-3.08, 10.21, 33.19], [-1.07, 1.38, 32.69], [-1.07, 11.66, 31.67], [4.99, 6.73, 31.23], [-3.08, 9.42, 30.79], [7.02, 7.4, 29.93], [-1.05, 10.07, 29.2], [5.02, 5.11, 28.99], [-3.15, 8.36, 28.19], [7.12, 6.51, 27.56], [0.97, 2.3, 37.88], [3.0, 7.39, 37.12], [3.0, 3.46, 37.28], [0.97, 5.25, 36.55], [0.97, 1.6, 35.42], [3.0, 6.53, 34.86], [3.0, 3.88, 34.7], [0.97, 5.9, 33.59], [0.97, 3.3, 33.19], [3.0, 8.29, 32.67], [3.0, 4.75, 31.67], [1.0, 6.73, 31.23], [0.98, 2.53, 30.77], [2.99, 7.4, 29.83], [2.98, 3.19, 29.26], [0.9, 5.16, 28.97], [1.09, 1.43, 27.97], [2.97, 6.46, 27.47]], "relaxed_positions_A": [[2.71, 9.19, 6.92], [0.0, 11.54, 6.92], [0.0, 6.91, 7.19], [0.0, 8.96, 7.2], [-5.4, 4.86, 7.2], [-5.4, 4.83, 9.25], [0.0, 9.0, 9.25], [-5.41, 4.86, 11.3], [0.0, 8.96, 11.3], [0.0, 6.91, 11.32], [0.0, 11.61, 11.46], [2.7, 9.12, 11.46], [0.0, 9.12, 13.95], [-5.41, 4.7, 13.95], [-2.7, 6.91, 14.09], [2.7, 8.96, 14.11], [0.0, 11.77, 14.11], [0.0, 11.75, 16.16], [2.7, 8.98, 16.16], [0.0, 11.77, 18.21], [2.7, 8.96, 18.21], [-2.7, 6.91, 18.23], [-5.41, 4.7, 18.37], [0.0, 9.12, 18.37], [2.7, 9.18, 20.98], [0.01, 11.57, 21.02], [-5.48, 6.93, 20.65], [0.1, 8.99, 21.81], [-5.44, 4.88, 20.95], [-4.92, 5.45, 22.88], [0.69, 8.8, 23.79], [-4.06, 6.06, 24.61], [0.92, 9.12, 25.88], [-5.37, 7.42, 25.39], [-0.26, 11.35, 25.33], [2.97, 10.69, 25.67], [-2.7, 9.19, 6.92], [2.71, 4.63, 6.92], [-5.4, 6.91, 7.19], [-5.4, 8.96, 7.2], [5.41, 4.86, 7.2], [5.41, 4.83, 9.25], [-5.4, 9.0, 9.25], [5.41, 4.86, 11.3], [-5.41, 8.96, 11.3], [-5.41, 6.91, 11.32], [2.7, 4.7, 11.46], [-2.7, 9.12, 11.46], [-5.41, 9.12, 13.95], [5.41, 4.7, 13.95], [0.0, 13.82, 14.09], [-2.7, 8.96, 14.11], [2.7, 4.86, 14.11], [2.7, 4.84, 16.16], [-2.7, 8.98, 16.16], [2.7, 4.86, 18.21], [-2.7, 8.96, 18.21], [0.0, 13.82, 18.23], [5.41, 4.7, 18.37], [-5.41, 9.12, 18.37], [-2.72, 9.1, 20.86], [2.71, 4.7, 20.87], [5.36, 6.92, 21.37], [-5.46, 8.98, 20.87], [5.42, 4.9, 21.05], [-2.75, 11.43, 23.08], [-5.56, 8.44, 22.95], [-2.71, 10.79, 24.98], [1.47, 1.91, 26.18], [5.08, 5.74, 26.1], [2.79, 3.81, 25.27], [-2.29, 8.17, 24.52], [0.0, 2.28, 6.92], [-2.7, 4.63, 6.92], [5.41, 6.91, 7.19], [5.41, 8.96, 7.2], [0.0, 4.86, 7.2], [0.0, 4.83, 9.25], [5.41, 9.0, 9.25], [0.0, 4.86, 11.3], [5.41, 8.96, 11.3], [5.41, 6.91, 11.32], [-2.7, 4.7, 11.46], [0.0, 2.21, 11.46], [5.41, 9.12, 13.95], [0.0, 4.7, 13.95], [2.7, 6.91, 14.09], [0.0, 2.05, 14.11], [-2.7, 4.86, 14.11], [-2.7, 4.84, 16.16], [0.0, 2.07, 16.16], [-2.7, 4.86, 18.21], [0.0, 2.05, 18.21], [2.7, 6.91, 18.23], [0.0, 4.7, 18.37], [5.41, 9.12, 18.37], [-0.06, 2.24, 20.85], [-2.66, 4.62, 20.89], [0.02, 7.03, 21.28], [5.29, 8.93, 21.66], [-0.03, 5.03, 20.87], [0.14, 4.78, 22.89], [4.89, 8.84, 23.7], [0.29, 4.37, 24.81], [5.02, 9.08, 25.82], [0.81, 6.02, 26.05], [-2.14, 4.6, 25.42], [-0.45, 1.85, 24.72], [0.98, 9.21, 37.87], [-5.1, 7.38, 37.11], [3.01, 10.36, 37.28], [0.98, 12.16, 36.54], [0.97, 8.5, 35.41], [-5.11, 6.52, 34.85], [3.01, 10.78, 34.69], [0.98, 12.81, 33.58], [0.98, 10.2, 33.19], [-5.11, 8.27, 32.7], [-5.11, 4.69, 31.63], [-7.17, 6.69, 31.24], [0.98, 9.43, 30.75], [-5.1, 7.38, 30.02], [3.01, 9.98, 29.15], [0.94, 12.01, 29.01], [0.93, 8.47, 27.72], [-5.03, 6.3, 27.73], [5.03, 9.21, 37.87], [-1.05, 7.38, 37.11], [-1.05, 3.45, 37.28], [-3.08, 5.25, 36.54], [5.03, 8.5, 35.41], [-1.05, 6.52, 34.85], [-1.05, 3.87, 34.69], [-3.08, 5.9, 33.58], [-3.08, 3.29, 33.19], [-1.03, 8.28, 32.68], [-1.03, 4.69, 31.64], [-3.05, 6.67, 31.26], [5.04, 9.42, 30.74], [-1.04, 7.43, 29.96], [-1.03, 3.06, 29.16], [-2.99, 5.08, 29.02], [5.04, 8.4, 27.66], [-1.18, 6.61, 27.58], [-3.08, 9.21, 37.87], [7.06, 7.38, 37.11], [-1.05, 10.36, 37.28], [5.03, 5.25, 36.54], [-3.08, 8.5, 35.41], [7.06, 6.52, 34.85], [-1.05, 10.78, 34.69], [5.03, 5.9, 33.58], [-3.08, 10.2, 33.19], [-1.06, 1.36, 32.66], [-1.06, 11.61, 31.66], [5.01, 6.69, 31.21], [-3.08, 9.41, 30.79], [7.03, 7.42, 29.93], [-1.07, 10.04, 29.19], [5.05, 5.12, 28.96], [-3.13, 8.35, 28.2], [7.14, 6.52, 27.56], [0.98, 2.3, 37.87], [3.01, 7.38, 37.11], [3.01, 3.45, 37.28], [0.98, 5.25, 36.54], [0.97, 1.59, 35.41], [3.0, 6.52, 34.85], [3.01, 3.87, 34.69], [0.98, 5.9, 33.58], [0.98, 3.29, 33.19], [3.01, 8.27, 32.64], [3.0, 4.71, 31.66], [1.0, 6.7, 31.22], [0.99, 2.54, 30.76], [3.0, 7.41, 29.85], [3.02, 3.19, 29.24], [0.91, 5.16, 28.94], [1.12, 1.39, 27.99], [2.97, 6.48, 27.48]], "largest_force_eV_per_A": 0.022}, "notes_on_the_results": {"warnings": ["The joined cell has rearranged, moving an atom of O in KAgO by 1.9 Å, and another search could end elsewhere.", "The crystals have begun to react or mix, and the values include that. These atoms have lost at least half of their shortest bonds to their own crystal, and are bonded to the other: 3 O of KAgO (from Ag to Zr) and 2 Ag of KAgO (from O to Ge)."]}, "run_times": ["structure search with the learned potential PET-MAD and D3 (180 atoms): 384 s on 16 vCPUs (AMD EPYC).", "r²SCAN+rVV10 potentials and edges of a bulk crystal in our DFT code (12 atoms): 13 s on 16 vCPUs (AMD EPYC).", "HSE06 band edges of a bulk crystal in our DFT code (12 atoms): 20 s on 16 vCPUs (AMD EPYC).", "r²SCAN+rVV10 relaxation of a slab in our DFT code, 7 runs (72 to 180 atoms): 76 to 1,275 s each on 16 vCPUs (AMD EPYC, Intel Xeon).", "r²SCAN+rVV10 single point of a slab in our DFT code, 3 runs (180 atoms): 481 to 599 s each on 60 vCPUs (Intel Xeon).", "r²SCAN+rVV10 single point of a slab in our DFT code, 4 runs (72 to 108 atoms): 106 to 210 s each on 16 vCPUs (AMD EPYC)."]}